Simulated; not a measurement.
{"property": "how strain changes a point defect's energies", "host": "α-Al2O3", "formula": "Al2O3", "defect": "Ir on a site of Al", "symbol": "Ir_Al", "method": "Plane-wave PAW DFT, in a supercell of 190 sites with one k-point away from Γ, Gaussian smearing of 0.01 eV and no symmetry, at 0 K and without vibrations, dispersion or spin–orbit coupling. Each charge starts from its own lowest site, structure and spin, which a search of many sites, rebonded shapes and random moves had found in r²SCAN and HSE06, without strain. HSE06 relaxed the atoms to 0.005 eV/Å without strain, and to 0.01 at each strain of the series. DD-r²SCAN and r²SCAN each moved the atoms again, without strain. Each method has its own lattice and elastic constants, and its cutoff's middle is 510 eV in HSE06, 570 eV in DD-r²SCAN and 570 eV in r²SCAN. DD-r²SCAN is a dielectric-dependent global hybrid on r²SCAN, whose 32.2% of exact exchange is the inverse of r²SCAN's optical permittivity. G₀W₀ gives only the slope of the host's gap, on r²SCAN's orbitals and lattice and among 4×4×4 k-points. Each relaxed cell was searched for lower electronic states, with an open shell's net spin held. A strained one starts from the unstrained structure and magnetic order, so another form may come lower under strain. Dipoles come from the stress less the perfect supercell's, averaged over the defect's own symmetry. Charged formation energies have Kumagai and Oba's correction, with r²SCAN's static permittivity and its slope in the strain. Their dipoles take the band edge's own slope, in place of the program's estimated offset.", "known_error": "Against measurements, and as a share of their mean size, HSE06 missed the volumes of 12 dopants in Si, Ge, GaAs and diamond by 20% on average, the pressure shifts of 16 levels in Si, Ge, GaAs and InP by 19%, and the traceless dipoles of 6 defects in Si and diamond by 26%, with every clear sign right. Most of those levels' shifts are largely the band's own. No other host was checked, and so no oxide or nitride.", "definitions": "Strain and stress are positive in tension. The conventional cell's a lies along x and its b in the plane of x and y, and tensors are listed as xx, yy, zz, yz, xz and xy. The elastic dipole is minus the formation energy's slope in the strain, with the atoms' chemical potentials fixed. The relaxation volume is that energy's slope in the pressure, where 1 Å³ is 6.24 meV/GPa. It's the crystal's change of volume at a fixed number of sites. An atom's listed neighbours are only its nearest, and may leave out bonds that are over about a tenth longer. A charged defect's values depend on where its electrons go, and have the Fermi level tied to the valence band's top unless they name the conduction band. Where a strain splits either edge, dipoles and slopes take its mean, while the series takes the highest valence state and the lowest conduction one. Under biaxial strain the crystal is a film on the named plane with a free face, and under uniaxial stress a bar along the named direction with free sides, both by linear elasticity. Slopes are for the printed orientation under each equivalent plane or direction. The series takes at each sign the one that lowers the energy most, as if the defect could turn. Each charge is oriented and turned by itself, so the difference of two charges' printed slopes needn't be a level's. The values hold only for the printed form and its copies under the host's symmetry. Any form on an unlike site or along an unlike bond wasn't strained, though it can lie close in energy and have slopes of the other sign.", "notes": ["By the search it can also take the charge -4, -1 and +3, at which it wasn't strained.", "All the methods share a supercell and k-point that needn't have the host's symmetry. Where an unpaired electron has nearly equal orbitals to choose from, that can pick one or turn the dipole."], "host_crystal": {"space_group": "R-3c", "a_b_c_Å": {"HSE06": [4.753, 4.753, 12.98], "DD-r²SCAN": [4.719, 4.719, 12.89], "r²SCAN": [4.759, 4.759, 12.996]}, "volume_per_atom_Å3": {"HSE06": 8.46, "DD-r²SCAN": 8.29, "r²SCAN": 8.5}, "bulk_modulus_GPa": {"HSE06": 258, "DD-r²SCAN": 277, "r²SCAN": 255}, "elastic_constants_in_HSE06_GPa": {"C11": 500, "C12": 166, "C13": 121, "C14": 21, "C24": -21, "C33": 503, "C44": 150, "C56": 21, "C66": 167}, "band_gap_eV": {"HSE06": 8.17, "DD-r²SCAN": 10.51, "r²SCAN": 7.15}, "gap_under_pressure_meV_per_GPa": {"HSE06": 51.3, "DD-r²SCAN": 50.2, "r²SCAN": 49.6, "G₀W₀": 56.8}, "dipole_to_add_per_unit_charge_for_the_conduction_band_in_HSE06_eV": [17.6, 17.6, 5.3, 0.0, 0.0, 0.0]}, "states": [{"charge": 2, "net_spin_μB": 2, "structure_in_HSE06": {"point_group_within_0.04_Å": "1", "in_words": "One Ir has 6 O at 1.87 to 1.98 Å, and lies on a site of Al, which in the perfect crystal has 6 neighbours at a mean 1.91 Å. The largest moments, in μB, are 1.20 on Ir, 0.24 on O, 0.12 on O and 0.10 on O.", "nearest_atoms_Å": ["Ir 0.00 0.00 0.00", "O -0.74 1.43 0.94", "O -0.90 -1.43 0.92", "O 0.78 -1.26 -1.25", "O 1.70 -0.09 0.95", "O -1.49 -0.05 -1.26", "O 0.74 1.31 -1.29"]}, "Bader_charges_and_volumes_in_HSE06": "Ir +2.16 e and 10.5 Å³; the perfect host's Al +2.59 e and 3.1 Å³; the perfect host's O -1.72 e and 12.0 Å³", "elastic_dipole_eV": {"HSE06": [7.8, 6.6, 23.1, -0.8, -0.4, 1.6], "DD-r²SCAN": [8.2, 7.1, 23.9, -0.8, -0.4, 1.8], "r²SCAN": [8.3, 7.1, 23.7, -0.7, -0.5, 1.5]}, "relaxation_volume_Å3": {"HSE06": 8.0, "DD-r²SCAN": 7.8, "r²SCAN": 8.4}, "relaxation_volume_with_the_Fermi_level_at_the_conduction_band_Å3": {"HSE06": 24.4, "DD-r²SCAN": 23.9, "r²SCAN": 24.3}, "slopes_of_the_formation_energy": {"meV_per_%_of_biaxial_strain": {"(0 0 1)": {"HSE06": -32, "DD-r²SCAN": -38, "r²SCAN": -43}}, "meV_per_%_of_strain_under_uniaxial_stress": {"[1 0 0]": {"HSE06": -20, "DD-r²SCAN": -22, "r²SCAN": -24}, "[0 1 0]": {"HSE06": 12, "DD-r²SCAN": 11, "r²SCAN": 7}, "[1 1 0]": {"HSE06": -26, "DD-r²SCAN": -29, "r²SCAN": -28}}}}, {"charge": 1, "net_spin_μB": 1, "structure_in_HSE06": {"point_group_within_0.04_Å": "3", "in_words": "One Ir has 6 O at 1.97 to 1.99 Å and 4 Al at 2.71 to 2.85 Å, and lies on a site of Al, which in the perfect crystal has 6 neighbours at a mean 1.91 Å. The largest moments, in μB, are 0.70 on Ir.", "nearest_atoms_Å": ["Ir 0.00 0.00 0.00", "O 0.94 -1.45 0.94", "O 0.78 1.54 0.94", "O -1.73 -0.10 0.94", "O -0.77 -1.29 -1.30", "O -0.73 1.31 -1.30", "O 1.50 -0.03 -1.30", "Al 0.00 0.00 -2.71", "Al 0.01 2.82 -0.41", "Al 2.44 -1.41 -0.41", "Al -2.44 -1.40 -0.41"]}, "Bader_charges_and_volumes_in_HSE06": "Ir +1.85 e and 11.3 Å³", "elastic_dipole_eV": {"HSE06": [8.0, 8.0, 15.4, 0.0, 0.0, 0.0], "DD-r²SCAN": [8.8, 8.8, 16.2, 0.0, 0.0, 0.0], "r²SCAN": [8.7, 8.7, 15.8, 0.0, 0.0, 0.0]}, "relaxation_volume_Å3": {"HSE06": 6.6, "DD-r²SCAN": 6.6, "r²SCAN": 7.0}, "relaxation_volume_with_the_Fermi_level_at_the_conduction_band_Å3": {"HSE06": 14.8, "DD-r²SCAN": 14.7, "r²SCAN": 15.0}, "slopes_of_the_formation_energy": {"meV_per_%_of_biaxial_strain": {"(0 0 1)": {"HSE06": -86, "DD-r²SCAN": -97, "r²SCAN": -99}}, "meV_per_%_of_strain_under_uniaxial_stress": {"[1 0 0], [0 1 0], [1 1 0]": {"HSE06": -30, "DD-r²SCAN": -34, "r²SCAN": -35}}}}, {"charge": 0, "net_spin_μB": 0, "structure_in_HSE06": {"point_group_within_0.1_Å": "3", "in_words": "One Ir has 6 O at 2.02 Å, 1 Al at 2.62 Å and 3 Al at 2.80 Å, and lies on a site of Al, which in the perfect crystal has 6 neighbours at a mean 1.91 Å.", "nearest_atoms_Å": ["Ir 0.00 0.00 0.00", "O -0.78 1.59 0.97", "O 0.79 -1.32 -1.31", "O -1.54 -0.03 -1.31", "O 1.77 -0.12 0.97", "O 0.74 1.34 -1.31", "O -0.99 -1.48 0.97", "Al 0.00 0.00 -2.62", "Al -0.01 2.78 -0.38", "Al 2.41 -1.38 -0.38", "Al -2.40 -1.39 -0.38"]}, "Bader_charges_and_volumes_in_HSE06": "Ir +1.42 e and 12.4 Å³", "elastic_dipole_eV": {"HSE06": [11.1, 11.1, 10.3, 0.0, 0.0, 0.0], "DD-r²SCAN": [12.1, 12.1, 11.1, 0.0, 0.0, 0.0], "r²SCAN": [11.6, 11.6, 10.5, 0.0, 0.0, 0.0]}, "relaxation_volume_Å3": {"HSE06": 6.7, "DD-r²SCAN": 6.8, "r²SCAN": 7.0}, "slopes_of_the_formation_energy": {"meV_per_%_of_biaxial_strain": {"(0 0 1)": {"HSE06": -173, "DD-r²SCAN": -189, "r²SCAN": -183}}, "meV_per_%_of_strain_under_uniaxial_stress": {"[1 0 0], [0 1 0], [1 1 0]": {"HSE06": -61, "DD-r²SCAN": -67, "r²SCAN": -65}}}}], "levels": [{"transition": "(+2/+1)", "above_the_valence_band_eV": {"HSE06": 1.1, "DD-r²SCAN": 1.9, "r²SCAN": 0.58}, "growth_of_its_distance_from_the_valence_band_meV_per_GPa": {"HSE06": -8, "DD-r²SCAN": -7, "r²SCAN": -9}, "growth_of_its_distance_from_the_conduction_band_meV_per_GPa": {"HSE06": 60, "DD-r²SCAN": 58, "r²SCAN": 58}}, {"transition": "(+1/0)", "above_the_valence_band_eV": {"HSE06": 2.38, "DD-r²SCAN": 3.32, "r²SCAN": 1.77}, "growth_of_its_distance_from_the_valence_band_meV_per_GPa": {"HSE06": 1, "DD-r²SCAN": 1, "r²SCAN": 0}, "growth_of_its_distance_from_the_conduction_band_meV_per_GPa": {"HSE06": 51, "DD-r²SCAN": 49, "r²SCAN": 50}}], "agreement_of_the_methods": "Each of the defect's volumes and slopes has 3 methods. Of the 16 that aren't close to zero, they agree on every sign, and their range is a median 9% of the largest size. They agree on the order of the charges' volumes.", "series_in_HSE06": {"hydrostatic_pressure": {"volume_change_%": [-1.5, 0.0, 1.5], "pressure_GPa": [3.99, 0.0, -3.74], "band_gap_eV": [8.369, 8.17, 7.973], "charge_+2": {"change_in_formation_energy_meV": [197, 0, -189], "the_same_at_the_conduction_band_meV": [595, 0, -583], "mean_distance_from_Ir_to_its_6_nearest_O_Å": [1.93, 1.936, 1.942]}, "charge_+1": {"change_in_formation_energy_meV": [165, 0, -157], "the_same_at_the_conduction_band_meV": [364, 0, -354], "mean_distance_from_Ir_to_its_6_nearest_O_Å": [1.97, 1.977, 1.984]}, "charge_0": {"change_in_formation_energy_meV": [166, 0, -158], "mean_distance_from_Ir_to_its_6_nearest_O_Å": [2.014, 2.021, 2.029]}, "(+2/+1)_above_the_valence_band_eV": [1.066, 1.097, 1.13], "(+1/0)_above_the_valence_band_eV": [2.383, 2.382, 2.381]}, "biaxial_strain_on_(0 0 1)": {"strain_%": [-2.0, -1.0, 0.0, 1.0, 2.0], "stress_GPa": [-13.01, -6.29, 0.0, 5.88, 11.37], "volume_change_per_unit_strain": 1.52, "band_gap_eV": [8.594, 8.408, 8.17, 7.843, 7.519], "rise_of_the_valence_top_beyond_its_mean_slope_meV": [222, 88, 0, -2, -6], "charge_+2": {"change_in_formation_energy_meV": [507, 207, 0, -35, -77], "the_same_at_the_conduction_band_meV": [1355, 683, 0, -689, -1379], "mean_distance_from_Ir_to_its_6_nearest_O_Å": [1.924, 1.93, 1.936, 1.942, 1.948]}, "charge_+1": {"change_in_formation_energy_meV": [392, 173, 0, -87, -177], "the_same_at_the_conduction_band_meV": [816, 411, 0, -414, -828], "mean_distance_from_Ir_to_its_6_nearest_O_Å": [1.963, 1.97, 1.977, 1.984, 1.992]}, "charge_0": {"change_in_formation_energy_meV": [335, 170, 0, -174, -351], "mean_distance_from_Ir_to_its_6_nearest_O_Å": [2.005, 2.013, 2.021, 2.029, 2.038]}, "(+2/+1)_above_the_valence_band_eV": [0.983, 1.064, 1.097, 1.045, 0.997], "(+1/0)_above_the_valence_band_eV": [2.325, 2.379, 2.382, 2.295, 2.208]}, "uniaxial_stress_along_[1 0 0]_unless_another_is_named": {"strain_%": [-1.0, 0.0, 1.0], "stress_GPa": [-4.3, 0.0, 4.23], "volume_change_per_unit_strain": 0.53, "band_gap_eV": [8.242, 8.17, 8.053], "rise_of_the_valence_top_beyond_its_mean_slope_meV": [40, 0, 0], "charge_+2": {"direction": ["[0 1 0]", null, "[1 1 0]"], "change_in_formation_energy_meV": [66, 0, -27], "the_same_at_the_conduction_band_meV": [211, 0, -261], "mean_distance_from_Ir_to_its_6_nearest_O_Å": [1.934, 1.936, 1.938]}, "charge_+1": {"change_in_formation_energy_meV": [67, 0, -36], "the_same_at_the_conduction_band_meV": [139, 0, -153], "mean_distance_from_Ir_to_its_6_nearest_O_Å": [1.975, 1.977, 1.98]}, "charge_0": {"change_in_formation_energy_meV": [60, 0, -61], "mean_distance_from_Ir_to_its_6_nearest_O_Å": [2.018, 2.021, 2.024]}, "(+2/+1)_above_the_valence_band_eV": [1.098, 1.097, 1.089], "(+1/0)_above_the_valence_band_eV": [2.375, 2.382, 2.357]}}, "run_times": ["HSE06 relaxation and search for lower states of the perfect supercell, in the DFT code (190 atoms): 35 s on one H200.", "HSE06 relaxation and search for lower states, in the DFT code, 3 runs (190 atoms): 26 to 49 s each on one H100.", "HSE06 relaxations and searches for lower states under strain of the perfect supercell, in the DFT code (190 atoms): 43 s on one H100.", "HSE06 relaxations and searches for lower states under strain of the perfect supercell, in the DFT code, 4 runs (190 atoms): 38 to 74 s each on one H200.", "HSE06 relaxations and searches for lower states under strain, in the DFT code, 3 runs (190 atoms): 266 to 352 s each on one H100.", "DD-r²SCAN relaxation and search for lower states of the perfect supercell, in the DFT code (190 atoms): 36 s on one H200.", "DD-r²SCAN relaxation and search for lower states, in the DFT code, 3 runs (190 atoms): 59 to 81 s each on one H100.", "r²SCAN relaxation and search for lower states of the perfect supercell, in the DFT code (190 atoms): 118 s on 8 vCPUs (AMD EPYC).", "r²SCAN relaxation and search for lower states, in the DFT code, 3 runs (190 atoms): 340 to 382 s each on 8 vCPUs (AMD EPYC, Intel Xeon)."]}